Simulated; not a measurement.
{"formula": "Ba2Rh4Si5", "space_group": "Cmcm", "property": "Bader charges", "method": {"name": "r²SCAN, with Bader's analysis of the density", "program": "our DFT code", "known_error": "In our tests on over 100 crystals, our DFT code's and VASP's mean charges of an element differed by 0.01 e in the median, and by about 0.3 e at most, in perchlorates, where our DFT code's match a calculation with all the electrons."}, "notes": ["Sites are numbered by element in the order of the structure's list, and are given only where an element's atoms differ by 0.05 e or more.", "A Bader charge is not an oxidation state: in a salt it's usually smaller, and in an alloy it also counts how the atoms share the space.", "Our own script averages the atoms' charges, and gives any maximum of the density on a bond between two like atoms of a non-metal or metalloid to those atoms.", "Electrons between the atoms, as in an electride, count as an atom's unless the density has a maximum there."], "caution": "The crystal's structure or ground state is in some doubt; see the notes after the results.", "values": {"mean_charges_e": {"Ba": 1.22, "Rh": -1.06, "Si": 0.36}, "charges_of_unlike_sites_e": {"Si1": 0.18, "Si2": 0.43, "Si3": 0.39}, "mean_basin_volumes_Å3": {"Ba": 23.9, "Rh": 20.2, "Si": 15.9}}, "structure": {"cell": {"a": 11.097, "b": 6.622, "c": 11.332}, "sites": [["Ba", "8e", 0.2019, 0, 0], ["Rh", "8f", 0, 0.306, 0.1329], ["Rh", "8g", 0.1234, 0.6472, 0.25], ["Si", "4c", 0, 0.9707, 0.25], ["Si", "8f", 0, 0.3461, 0.5742], ["Si", "8g", 0.1864, 0.2957, 0.25]], "relaxed_in": "r²SCAN", "starting_structure": "a guess, made by putting other elements into a known structure and scaling its cell"}, "ground_state": {"method": "r²SCAN", "program": "our DFT code", "energy_above_hull_meV_per_atom": 65, "magnetic_order": "none"}, "notes_on_the_results": {"notes": ["The remaining notes are on the crystal's structure and ground state.", "The ground state's bands, in r²SCAN, touch or overlap only slightly, and that functional can close a real gap."]}, "run_times": {"this_property": ["Our DFT code, r²SCAN single point with Bader charges (22 atoms, 256 k-points): 49 s on 16 vCPUs (Intel Xeon)."]}}